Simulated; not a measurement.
{"property": "nucleation of a metal on a surface: a small cluster, flat against heaped", "metal": "W", "atoms": 5, "substrate": "hydroxylated monoclinic HfO₂(-111), with 2.3 terminal OH and 2.3 bridging OH per nm²", "series": ["W clusters on hydroxylated monoclinic HfO₂(-111), with 2.3 terminal OH and 2.3 bridging OH per nm², by the number of atoms", "Clusters of 5 atoms on hydroxylated monoclinic HfO₂(-111), with 2.3 terminal OH and 2.3 bridging OH per nm², by the metal", "Clusters of 5 W atoms, by the substrate"], "slab": "The slab was cut from the bulk crystal, with 3 trilayers, of which the lowest is held. Water was split on it, at places that were sought with the learned potential PET-MAD and ranked in r²SCAN+rVV10. Its back has the same ending, which is held too. Its cell has 126 atoms. A terminal OH can lean over to bridge two Hf at almost no change of energy, so an adsorbate can move it. On the like face of ZrO₂ every OH is bridging.", "method": "Plane-wave PAW DFT, with a dipole correction, a 2×2 k-mesh and 0.03 eV of Gaussian smearing, from which the energies are extrapolated to none. r²SCAN+rVV10 (cutoff 570 eV) chose the structures. PBEsol (510 eV) and rev-vdW-DF2 (510 eV) relaxed those again wherever they give a value, with no wider search. All are on r²SCAN+rVV10's lattice. In the DFT code each final energy had a search for lower electronic states with collinear spins, which doesn't try every magnetic order. There is no spin–orbit, zero-point or thermal term, and no vibrations were calculated. The free atom is in each method's lowest state, which needn't be the real atom's.", "search": "The learned potentials PET-MAD-S v1.6.0 and PET-OMat-S v1.0.0 (with D3) and a third one relaxed 470 random, grown and altered starts, and any that split or came within 4.3 Å of its periodic image was dropped. r²SCAN+rVV10 at 450 eV on a 1×1 k-mesh shifted off Γ began to relax 27 of their low structures, and went on with 9, of which 4 had the full settings. A potential also chose some of the relaxations' steps, but every structure here ends on DFT's own forces (at most 0.06 eV/Å, or 0.08 in the other relaxed methods).", "definitions": "A cluster is heaped if an atom sits on top of others, or stands over 1.2 Å above one and clearly further from the slab, so an upright one counts. Any other is called flat, and can be tilted, puckered or even three-dimensional. Either may be a saddle. One under which a bond of the slab has parted counts apart, as reacted. Reactions, alloying and defects weren't searched for. But for their difference, the energies are of the lower of flat and heaped, and a positive binding is a gain.", "known_errors": "This method missed our own marks against measurements. In r²SCAN+rVV10, dimers' binding on metals had a median error of 47% (0.09 eV; always guessing the measured median gives 34%), too strong in 6 of 14, with the right sign in 10 of 11 changes over 0.1 eV. Lone atoms' binding, nearly all on metals, had a median error of 26% (0.53 eV; always guessing the measured median gives 15%), too strong in 21 of 26, with the right sign in 48 of 62 changes over 0.1 eV. Whether the flat cluster of six is the lower gave the observed wetting in 50 of 59 pairs, and wrongly said 'wets' in 9 and 'does not wet' in 0, while guessing that metals alone are wetted gets 50. No nitride, silica or passivated face was among these. A search of twice the effort from another seed, on 25 random pairs of this sort, ended over 0.1 eV lower for 8 of 129 structures and as much higher for 1 (by at most 1.2 eV, or 11% of that one's binding against free atoms). It found 6 forms that the first hadn't, and missed 3. With a denser mesh (and a metal one layer thicker) or a wider sheet, the binding per atom of 12 clusters of four against free atoms moved by at most 0.09 eV (2%). Heaped less flat moved by at most 0.11 eV (10% of its mean size), but for one case whose new search missed the lowest heap, by 2.0 eV.", "doubts": ["Some of these results are doubtful; see the notes after them."], "note": "Its flat form's atoms differ in height by 1.0 Å, so that form isn't a level layer.", "energies_eV": {"heaped less flat, for the whole cluster (positive if flat is lower)": {"r²SCAN+rVV10": -2.37, "rev-vdW-DF2": -2.48}, "binding per atom, against lone adatoms": {"r²SCAN+rVV10": 2.77, "rev-vdW-DF2": 3.05}, "binding of the last atom, against a lone adatom": {"r²SCAN+rVV10": 3.92, "rev-vdW-DF2": 4.28}, "energy per atom over the bulk metal": {"r²SCAN+rVV10": 3.21, "rev-vdW-DF2": 2.99}, "binding per atom, against free atoms": {"r²SCAN+rVV10": 5.14, "rev-vdW-DF2": 5.74}, "binding against two clusters, of 3 and 2 atoms": {"r²SCAN+rVV10": 5.15, "rev-vdW-DF2": 5.48}}, "agreement_on_the_sign": {"heaped less flat, for the whole cluster (positive if flat is lower)": "all 2 methods agree", "binding per atom, against lone adatoms": "all 2 methods agree"}, "changes_of_form": ["In PBEsol the flat cluster reacted with the surface.", "In PBEsol the heaped cluster reacted with the surface."], "reacted_over_the_lowest_intact_in_r²SCAN+rVV10_eV": -1.61, "structures_in_r²SCAN+rVV10": {"surface_cell_ang": [[11.87, 0.0], [-4.94, 11.03]], "flat": {"shape": "planar", "raised_atoms": 0, "distances_between_neighbours_ang": [2.29, 2.34, 2.37, 2.4, 2.6, 2.9], "each_atom's_nearest_in_the_slab_ang": ["O 2.11", "O 2.12", "O 2.12, O 2.20", "O 2.09", "O 2.16, O 2.30"], "heights_over_the_clean_slab's_highest_atom_but_H_ang": [0.97, 1.06, 0.03, 0.48, 0.66], "largest_move_of_a_slab_atom_but_H_ang": 0.55, "bader_charge_e": 0.96, "atoms'_Hirshfeld_moments_muB": [0.2, -0.4, -0.1, 1.8, 0.2], "moment_of_the_cell_muB": 2.0, "highest_filled_and_lowest_empty_level_on_the_mesh_from_the_vacuum_eV": [-4.0, -3.22], "binding_within_the_cluster_lifted_off_and_frozen_eV": 15.27, "binding_of_that_frozen_cluster_to_the_slab_eV": 8.07, "distance_to_its_periodic_image_ang": 7.1, "atoms_from_its_middle_ang": ["W -2.09 -1.45 0.33", "W 0.26 -1.16 0.42", "W 0.68 0.96 -0.61", "W 2.97 0.84 -0.16", "W -1.83 0.80 0.02"], "nearest_slab_atoms_ang": ["O 3.82 2.10 -1.59", "O -2.55 -2.03 -1.65", "O 0.68 0.48 -2.67", "O 1.67 -2.46 -0.47", "O -3.62 1.93 -0.42", "O 0.89 3.06 -1.27", "O -1.72 2.03 -1.92", "H 2.53 -2.39 -0.03", "Hf -1.22 -0.37 -2.39", "H -4.41 1.84 0.13", "Hf 4.85 0.01 -2.19", "Hf 2.11 2.02 -2.94", "H 1.46 3.83 -0.87", "H -4.71 -0.37 -0.62", "H 0.89 -3.89 -0.80", "Hf 1.90 -1.38 -2.43", "O -0.08 -2.11 -2.62", "O 3.17 0.20 -3.46"]}, "heaped": {"shape": "three-dimensional", "raised_atoms": 1, "distances_between_neighbours_ang": [2.37, 2.38, 2.39, 2.43, 2.47, 2.5, 2.52, 2.93, 2.94], "each_atom's_nearest_in_the_slab_ang": ["O 2.12", "O 2.11", "O 2.11, O 2.24", "O 2.19", "O 4.25"], "heights_over_the_clean_slab's_highest_atom_but_H_ang": [0.78, 0.97, 0.74, 1.23, 2.82], "largest_move_of_a_slab_atom_but_H_ang": 1.07, "bader_charge_e": 0.82, "atoms'_Hirshfeld_moments_muB": [0.0, 0.1, -0.2, -0.1, 0.2], "moment_of_the_cell_muB": 0.0, "highest_filled_and_lowest_empty_level_on_the_mesh_from_the_vacuum_eV": [-3.56, -2.9], "binding_within_the_cluster_lifted_off_and_frozen_eV": 18.11, "binding_of_that_frozen_cluster_to_the_slab_eV": 7.6, "distance_to_its_periodic_image_ang": 9.2, "atoms_from_its_middle_ang": ["W -1.20 -1.52 -0.53", "W 1.10 -1.02 -0.34", "W -1.12 0.87 -0.57", "W 1.27 1.43 -0.08", "W -0.05 0.24 1.51"], "nearest_slab_atoms_ang": ["O -2.76 2.02 -1.24", "O 2.55 -2.31 -1.18", "O -1.80 -2.66 -2.22", "O 1.96 2.46 -1.88", "O -0.81 1.37 -2.73", "Hf -0.32 -0.75 -2.95", "H -3.49 2.22 -0.65", "H 2.50 3.34 -1.59", "H 3.42 -2.39 -0.78", "H -3.91 -0.91 -1.26", "O 1.70 -0.17 -3.19", "O 0.76 -2.63 -3.24", "Hf -2.86 1.68 -3.33"]}, "reacted": {"shape": "three-dimensional", "distances_between_neighbours_ang": [2.31, 2.33, 2.38, 2.39, 2.46, 2.63, 2.75, 2.79, 2.91], "each_atom's_nearest_in_the_slab_ang": ["H 1.93, O 1.95, O 2.12", "O 1.93", "O 2.16", "H 3.14, Hf 3.19, H 3.41, O 3.45", "H 1.83"], "heights_over_the_clean_slab's_highest_atom_but_H_ang": [0.54, 0.98, 0.97, 1.7, 2.69], "slab_bonds_parted": {"H–O": 2}, "largest_move_of_a_slab_atom_but_H_ang": 0.73, "bader_charge_e": 1.42, "atoms'_Hirshfeld_moments_muB": [0.0, 0.2, 0.1, -0.1, -0.2], "moment_of_the_cell_muB": 0.0, "highest_filled_and_lowest_empty_level_on_the_mesh_from_the_vacuum_eV": [-3.57, -2.83], "distance_to_its_periodic_image_ang": 8.4, "atoms_from_its_middle_ang": ["W -1.40 -0.11 -0.83", "W 1.38 0.66 -0.40", "W 0.87 -1.68 -0.41", "W -0.51 1.78 0.32", "W -0.33 -0.65 1.31"], "nearest_slab_atoms_ang": ["H -2.07 -0.91 0.79", "O 1.85 1.30 -2.15", "O -3.23 -0.27 -1.48", "O -0.99 0.05 -2.91", "O 2.29 -3.11 -1.17", "H 3.13 -3.26 -0.72", "O 1.42 -1.38 -3.28", "H 2.24 3.47 -0.76", "Hf -3.13 0.49 -3.33", "Hf -0.61 -2.00 -3.22", "Hf -0.11 2.07 -2.83", "H -4.12 -1.69 -1.64"]}}, "lone_adatom": {"binding_against_the_free_atom_eV": {"r²SCAN+rVV10": 2.37, "PBEsol": 2.89, "rev-vdW-DF2": 2.69}, "in_r²SCAN+rVV10": {"each_atom's_nearest_in_the_slab_ang": ["O 2.07, O 2.08, O 2.20"], "heights_over_the_clean_slab's_highest_atom_but_H_ang": [0.13], "largest_move_of_a_slab_atom_but_H_ang": 0.37, "bader_charge_e": 0.51, "atoms'_Hirshfeld_moments_muB": [1.7], "moment_of_the_cell_muB": 2.0, "highest_filled_and_lowest_empty_level_on_the_mesh_from_the_vacuum_eV": [-3.75, -2.5]}}, "free_atom's_unpaired_electrons": {"r²SCAN+rVV10": 6.0, "PBEsol": 6.0, "rev-vdW-DF2": 6.0, "HSE06+D3(BJ)": 6.0}, "bulk_metal_cohesive_energy_eV": {"r²SCAN+rVV10": 8.35, "PBEsol": 9.14, "rev-vdW-DF2": 8.73}, "clean_slab_in_r²SCAN+rVV10": {"band_edges_from_the_vacuum_on_a_2x2_mesh_through_Gamma_eV": [-7.01, -2.15]}, "other_runs": "Those of the lone adatom, the clean slab and the other references are in this pair's record of two atoms, and each smaller cluster's in its own.", "notes_on_the_results": {"doubts": ["With 1, 2, 3, 4 and 5 W a reacted structure lies lower in r²SCAN+rVV10, so the intact ones that the energies use are only metastable.", "The program questioned the state or energy of the heaped cluster of 4 in HSE06+D3(BJ) (dispersion_reference_change)."]}, "run_times": ["relaxations with a learned potential, and not DFT, 5 runs (131 atoms): 2 to 37 s each on one shared H100.", "search for a cluster's structures on the learned potential PET-MAD-S v1.6.0 (131 atoms): 1,672 s on 8 vCPUs (AMD EPYC).", "search for a cluster's structures on the learned potential PET-OMat-S v1.0.0 (131 atoms): 1,148 s on 8 vCPUs (AMD EPYC).", "r²SCAN+rVV10 points of a first look at a cluster, in the DFT code, 9 runs (131 atoms): 601 to 3,508 s each on 8 vCPUs (AMD EPYC, AMD EPYC 9755, Intel Xeon).", "r²SCAN+rVV10 points of a first look at a cluster (first steps chosen on PET-MAD-S v1.6.0, corrected to them), in the DFT code, 4 runs (131 atoms): 404 to 1,845 s each on 16 vCPUs (AMD EPYC, Intel Xeon).", "r²SCAN+rVV10 points of a first look at a cluster (first steps chosen on PET-OMat-S v1.0.0, corrected to them), in the DFT code, 4 runs (131 atoms): 395 to 1,087 s each on 16 vCPUs (Intel Xeon, Intel Xeon 6975P-C).", "r²SCAN+rVV10 points of a first look at a cluster, in the DFT code, 5 runs (131 atoms): 443 to 2,003 s each on 16 vCPUs (Intel Xeon, Intel Xeon 6975P-C, Intel Xeon Platinum 8259CL).", "r²SCAN+rVV10 points of a first look at a cluster (first steps chosen on PET-OMat-S v1.0.0, corrected to them), in the DFT code, 5 runs (131 atoms): 1,249 to 2,490 s each on 8 vCPUs (AMD EPYC, AMD EPYC 9755).", "r²SCAN+rVV10 points that relax a cluster, in the DFT code, 5 runs (131 atoms): 449 to 5,403 s each on 8 vCPUs (AMD EPYC, AMD EPYC 9755, Intel Xeon).", "r²SCAN+rVV10 points that relax a cluster (first steps chosen on PET-OMat-S v1.0.0, corrected to them), in the DFT code, 3 runs (131 atoms): 1,482 to 2,423 s each on 8 vCPUs (AMD EPYC, AMD EPYC 9755, Intel Xeon).", "r²SCAN+rVV10 points that relax a cluster (first steps chosen on PET-MAD-S v1.6.0, corrected to them), in the DFT code (131 atoms): 1,996 s on 8 vCPUs (Intel Xeon).", "r²SCAN+rVV10 points that relax a cluster, with the search for lower states, in the DFT code, 2 runs (131 atoms): 5,713 to 6,896 s each on 16 vCPUs (Intel Xeon).", "r²SCAN+rVV10 points that relax a cluster, with the search for lower states (first steps chosen on PET-OMat-S v1.0.0, corrected to them), in the DFT code (131 atoms): 2,691 s on 16 vCPUs (AMD EPYC).", "r²SCAN+rVV10 points that relax a cluster, with the search for lower states (first steps chosen on PET-MAD-S v1.6.0, corrected to them), in the DFT code (131 atoms): 4,865 s on 16 vCPUs (Intel Xeon).", "PBEsol points that relax a cluster, with the search for lower states, in the DFT code, 2 runs (131 atoms): 1,332 to 2,249 s each on 16 vCPUs (AMD EPYC, Intel Xeon).", "rev-vdW-DF2 points that relax a cluster, with the search for lower states, in the DFT code (131 atoms): 1,230 s on 16 vCPUs (Intel Xeon).", "r²SCAN+rVV10 single points of a cluster lifted off its slab, with the search for lower states, in the DFT code, 2 runs (5 atoms): 243 to 253 s each on 8 vCPUs (AMD EPYC).", "PBEsol points that relax a cluster, with the search for lower states (first steps chosen on PET-MAD-S v1.6.0, corrected to them), in the DFT code (131 atoms): 875 s on 16 vCPUs (AMD EPYC).", "rev-vdW-DF2 points that relax a cluster, with the search for lower states (first steps chosen on PET-MAD-S v1.6.0, corrected to them), in the DFT code (131 atoms): 1,083 s on 16 vCPUs (AMD EPYC)."]}